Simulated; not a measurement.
{"title": "Ordered monolayers of R–OH (R = octadecyl) on bare TiN(100)", "method": "Plane-wave PAW DFT in VASP 6.6.1, at 0 K with no vibrations. rev-vdW-DF2 relaxed the structures, and r²SCAN+rVV10, optB88-vdW and BEEF-vdW are single points on those. The three vdW-DFs use VASP's recommended PAW datasets at 500 eV, and r²SCAN+rVV10 harder ones at 600 eV. The single points have real-space projectors, a dipole correction and on a metal a finer mesh of k-points than the relaxations. Smearing is Gaussian, of 0.15 eV on a metal and otherwise 0.03, and energies are extrapolated to none. At each density, rigid molecules with extended chains were packed from random starts, the learned potential PET-MAD-S with D3 relaxed and varied the best of those, and DFT relaxed the lowest few. The free molecule is the lowest of up to four conformers, with its chain extended.", "known_errors": "This kind of calculation missed our marks against measured monolayers, each of which was compared at its measured density, or else at the one with the lowest energy per molecule. For 33 layers the change of work function was off by 0.5 to 0.6 eV (69 to 87%, by the functional), mostly too negative, which is about as poor as guessing one value. Only 8 of those were measured from a clean face, and there rev-vdW-DF2 was off by 0.4 eV (56%). The tilts of 22 were off by 23° (109%), mostly too large. The thicknesses of 13 were off by 18%, and the densities of 18 by 19%, both mostly too small. The energies are unchecked. A second, harder search of 55 random layers found a packing over 0.1 eV lower for 3 of them, by up to 0.3 eV (16%). It moved their changes of work function, which depend strongly on the packing, by about 0.14 eV (12%) on average, and by up to 1.6 eV. Finer k-points moved 16 layers' energies by at most 0.02 eV (0.3% on average). The layer is a perfect crystal with at most three molecules in its cell, on a flat face. So small a cell can space the heads unevenly, which overstates a layer's crowding. A real layer has disordered chains, domains and pinholes, and may rebuild the face, as thiolates do on Cu, Ag and Au by binding adatoms. The search started from the stated form of the head, with acidic protons free to move, so another form may be lower. No barrier to forming the layer, or to its falling apart, was calculated. The energies leave out the entropy that a gas loses on binding, and any solvent, so they don't by themselves say which density forms. ", "face": {"name": "bare TiN(100)", "made": "The slab was cut from the bulk crystal, with 4 atomic layers. The lowest 2 are held at the bulk's places. It keeps the lattice constants of r²SCAN+rVV10, and was relaxed again in each layer's own cell."}, "molecule": {"formula": "C₁₈H₃₈O", "smiles": "OCCCCCCCCCCCCCCCCCC", "R": "octadecyl"}, "equation": "R–OH → RO* + ½ H₂", "notation": "* marks what is on the face, and a negative energy is downhill from the clean face and the gas. A tilt is from the face's normal, and the thickness runs from the clean face's highest atom to each molecule's highest, both other than H, and is averaged over the cell's molecules. The change of work function is that of the vacuum level over the face, against that under the slab.", "layers": [{"molecules_per_nm²": 4.48, "area_per_molecule_Å²": 22.3, "molecules_in_the_cell": 2, "k_points": "4×10", "energy_of_the_equation_per_molecule_eV": {"rev-vdW-DF2": -2.75, "r²SCAN+rVV10": -2.94, "optB88-vdW": -3.51, "BEEF-vdW": -2.41}, "energy_per_area_in_rev-vdW-DF2_eV_per_nm²": -12.4, "change_of_work_function_eV": {"rev-vdW-DF2": 0.07, "r²SCAN+rVV10": 0.28, "optB88-vdW": 0.12, "BEEF-vdW": 0.21}, "work_function_of_the_clean_slab_eV": {"rev-vdW-DF2": 3.19, "r²SCAN+rVV10": 2.78, "optB88-vdW": 3.19, "BEEF-vdW": 3.14}, "tilt_of_each_tail_degrees": [37, 37], "thickness_Å": 20.0, "gauche_bonds_within_the_cell's_tails": 0, "each_molecule's_bonds_to_the_face_Å": ["O–Ti 1.83", "O–Ti 1.83"], "packings_relaxed_with_the_potential": 80, "DFT's_other_packings_above_it_eV_per_molecule": [0.0, 0.03]}, {"molecules_per_nm²": 3.74, "area_per_molecule_Å²": 26.8, "molecules_in_the_cell": 1, "k_points": "7×10", "energy_of_the_equation_per_molecule_eV": {"rev-vdW-DF2": -2.74, "r²SCAN+rVV10": -2.95, "optB88-vdW": -3.49, "BEEF-vdW": -2.38}, "energy_per_area_in_rev-vdW-DF2_eV_per_nm²": -10.3, "change_of_work_function_eV": {"rev-vdW-DF2": -0.01, "r²SCAN+rVV10": 0.16, "optB88-vdW": 0.02, "BEEF-vdW": 0.11}, "work_function_of_the_clean_slab_eV": {"rev-vdW-DF2": 3.2, "r²SCAN+rVV10": 2.8, "optB88-vdW": 3.21, "BEEF-vdW": 3.15}, "tilt_of_each_tail_degrees": [48], "thickness_Å": 16.9, "gauche_bonds_within_the_cell's_tails": 0, "each_molecule's_bonds_to_the_face_Å": ["O–Ti 1.84"], "packings_relaxed_with_the_potential": 59, "DFT's_other_packings_above_it_eV_per_molecule": [0.03, 0.05]}, {"molecules_per_nm²": 3.2, "area_per_molecule_Å²": 31.2, "molecules_in_the_cell": 2, "k_points": "5×6", "energy_of_the_equation_per_molecule_eV": {"rev-vdW-DF2": -2.68, "r²SCAN+rVV10": -2.88, "optB88-vdW": -3.42, "BEEF-vdW": -2.31}, "energy_per_area_in_rev-vdW-DF2_eV_per_nm²": -8.6, "change_of_work_function_eV": {"rev-vdW-DF2": 0.19, "r²SCAN+rVV10": 0.36, "optB88-vdW": 0.23, "BEEF-vdW": 0.31}, "work_function_of_the_clean_slab_eV": {"rev-vdW-DF2": 3.19, "r²SCAN+rVV10": 2.79, "optB88-vdW": 3.2, "BEEF-vdW": 3.14}, "tilt_of_each_tail_degrees": [56, 56], "thickness_Å": 14.7, "gauche_bonds_within_the_cell's_tails": 0, "each_molecule's_bonds_to_the_face_Å": ["O–Ti 1.85", "O–Ti 1.84"], "packings_relaxed_with_the_potential": 80, "DFT's_other_packings_above_it_eV_per_molecule": [0.07, 0.08]}], "between_the_densities": {"molecules_per_nm²_with_the_lowest_energy_per_molecule": {"rev-vdW-DF2": 4.48, "r²SCAN+rVV10": 3.74, "optB88-vdW": 4.48, "BEEF-vdW": 4.48}, "one_density_is_within_0.05_eV_of_the_lowest_in_every_method": true, "energy_of_each_added_molecule_eV": {"from 3.20 to 3.74 per nm²": {"rev-vdW-DF2": -3.1, "r²SCAN+rVV10": -3.4, "optB88-vdW": -3.9, "BEEF-vdW": -2.8}, "from 3.74 to 4.48 per nm²": {"rev-vdW-DF2": -2.8, "r²SCAN+rVV10": -2.9, "optB88-vdW": -3.6, "BEEF-vdW": -2.5}}, "note": "An added molecule's energy is a small difference between two layers, which magnifies their errors several times."}, "structure_of_one_layer": {"molecules_per_nm²": 4.48, "cell_Å": [[-0.0, 10.77, 0.0], [-4.142, -0.828, 0.0], [0.0, 0.0, 48.0]], "atoms_Å": ["Ti -0.41 2.07 1.00 held", "N -2.49 1.66 1.00 held", "Ti -2.49 1.66 3.11 held", "N -0.41 2.07 3.11 held", "Ti -0.42 2.11 5.22", "N -2.49 1.65 5.24", "Ti -2.49 1.66 7.22", "N -2.90 3.73 7.34", "Ti -2.90 3.73 1.00 held", "N -0.83 4.14 1.00 held", "Ti -0.83 4.14 3.11 held", "N -2.90 3.73 3.11 held", "Ti -2.90 3.73 5.23", "N -0.83 4.15 5.27", "Ti -0.83 4.14 7.58", "N -1.25 6.22 7.33", "Ti -3.73 7.87 1.00 held", "N -1.66 8.28 1.00 held", "Ti -1.66 8.28 3.11 held", "N -3.73 7.87 3.11 held", "Ti -3.73 7.87 5.23", "N -1.66 8.28 5.27", "Ti -1.66 8.30 7.60", "N -2.08 -0.40 7.34", "Ti -2.07 -0.41 1.00 held", "N 0.00 0.00 1.00 held", "Ti 0.00 0.00 3.11 held", "N -2.07 -0.41 3.11 held", "Ti -2.07 -0.45 5.22", "N -0.00 0.00 5.24", "Ti 0.00 -0.01 7.22", "N -0.41 2.06 7.34", "Ti -1.24 6.21 1.00 held", "N -3.31 5.80 1.00 held", "Ti -3.31 5.80 3.11 held", "N -1.24 6.21 3.11 held", "Ti -1.25 6.21 5.23", "N -3.32 5.80 5.24", "Ti -3.32 5.80 7.23", "N -3.73 7.87 7.34", "O -1.60 8.36 9.42", "C -0.81 8.66 10.55", "C -0.83 10.14 10.95", "C -0.30 10.29 12.37", "C -0.19 11.72 12.90", "C 0.16 11.75 14.39", "C 0.37 13.15 14.96", "C 0.64 13.15 16.47", "C 0.92 14.54 17.03", "C 1.18 14.55 18.54", "C 1.48 15.94 19.10", "C 1.74 15.95 20.60", "C 2.04 17.34 21.16", "C 2.32 17.34 22.66", "C 2.60 18.73 23.23", "C 2.90 18.72 24.73", "C 3.16 20.11 25.32", "C 3.48 20.08 26.81", "C 3.71 21.48 27.39", "H 0.24 8.35 10.37", "H -1.20 8.07 11.40", "H -0.21 10.73 10.24", "H -1.86 10.53 10.88", "H 0.70 9.80 12.45", "H -0.96 9.71 13.05", "H 0.58 12.27 12.33", "H -1.15 12.25 12.74", "H 1.07 11.14 14.57", "H -0.65 11.24 14.96", "H 1.22 13.63 14.44", "H -0.51 13.78 14.75", "H -0.22 12.70 16.99", "H 1.50 12.49 16.69", "H 0.07 15.21 16.80", "H 1.80 14.98 16.52", "H 2.02 13.87 18.77", "H 0.30 14.12 19.06", "H 2.36 16.36 18.57", "H 0.63 16.61 18.87", "H 2.59 15.27 20.83", "H 0.86 15.52 21.13", "H 2.91 17.77 20.63", "H 1.18 18.01 20.95", "H 1.46 16.89 23.20", "H 3.18 16.68 22.88", "H 1.73 19.39 23.03", "H 3.46 19.18 22.69", "H 2.05 18.25 25.27", "H 3.77 18.07 24.93", "H 4.00 20.58 24.77", "H 2.27 20.75 25.14", "H 2.65 19.59 27.36", "H 4.37 19.46 26.98", "H 4.54 21.99 26.87", "H 3.96 21.44 28.46", "H 2.81 22.11 27.28", "O -0.72 4.09 9.41", "C 0.23 4.01 10.45", "C 0.47 5.38 11.06", "C 1.17 5.34 12.41", "C 1.27 6.72 13.06", "C 1.94 6.72 14.44", "C 2.00 8.11 15.07", "C 2.62 8.14 16.46", "C 2.66 9.53 17.08", "C 3.26 9.55 18.49", "C 3.30 10.95 19.11", "C 3.89 10.96 20.52", "C 3.93 12.35 21.16", "C 4.50 12.35 22.57", "C 4.54 13.74 23.22", "C 5.10 13.73 24.64", "C 5.15 15.12 25.29", "C 5.69 15.10 26.72", "C 5.74 16.49 27.36", "H 1.18 3.58 10.07", "H -0.17 3.32 11.22", "H 1.07 5.99 10.35", "H -0.51 5.88 11.16", "H 2.18 4.90 12.31", "H 0.61 4.66 13.09", "H 1.82 7.40 12.39", "H 0.25 7.14 13.16", "H 2.96 6.30 14.36", "H 1.38 6.04 15.12", "H 2.57 8.79 14.40", "H 0.97 8.54 15.12", "H 2.05 7.46 17.12", "H 3.65 7.72 16.41", "H 1.64 9.95 17.11", "H 3.24 10.21 16.42", "H 4.29 9.14 18.46", "H 2.68 8.87 19.14", "H 3.88 11.63 18.46", "H 2.27 11.36 19.14", "H 4.92 10.55 20.49", "H 3.30 10.28 21.17", "H 4.52 13.03 20.52", "H 2.90 12.77 21.17", "H 3.90 11.67 23.21", "H 5.52 11.93 22.56", "H 3.52 14.17 23.23", "H 5.15 14.42 22.59", "H 4.49 13.06 25.27", "H 6.12 13.30 24.63", "H 5.78 15.79 24.67", "H 4.13 15.56 25.28", "H 5.06 14.43 27.34", "H 6.70 14.65 26.72", "H 6.38 17.17 26.77", "H 6.14 16.45 28.38", "H 4.74 16.94 27.40"]}, "run_times": ["rev-vdW-DF2 relaxation of a molecule in VASP, with the learned potential PET-MAD-S choosing the steps, 2 runs (57 atoms): 377 to 434 s each on 32 vCPUs (AMD EPYC).", "single points of a molecule in VASP, in rev-vdW-DF2, optB88-vdW, BEEF-vdW (57 atoms): 462 s on 32 vCPUs (AMD EPYC).", "single points of a molecule in VASP, in r²SCAN+rVV10 (57 atoms): 810 s on 32 vCPUs (AMD EPYC).", "rev-vdW-DF2 relaxation of a molecule in VASP, with the learned potential PET-MAD-S choosing the steps (2 atoms): 160 s on 8 vCPUs (AMD EPYC).", "single points of a molecule in VASP, in rev-vdW-DF2, optB88-vdW, BEEF-vdW (2 atoms): 206 s on 8 vCPUs (AMD EPYC).", "single points of a molecule in VASP, in r²SCAN+rVV10 (2 atoms): 183 s on 8 vCPUs (AMD EPYC).", "search over packings with the learned potential PET-MAD-S and D3, 2 runs (152 to 168 atoms): 639 to 671 s each on 32 vCPUs (AMD EPYC).", "rev-vdW-DF2 relaxation in VASP, with the learned potential PET-MAD-S choosing the steps, 11 runs (56 to 168 atoms): 1,433 to 10,672 s each on 32 vCPUs (AMD EPYC, Intel Xeon).", "rev-vdW-DF2 relaxation in VASP, with the learned potential PET-MAD-S choosing the steps, 5 runs (24 to 40 atoms): 1,430 to 3,284 s each on 16 vCPUs (AMD EPYC).", "single points in VASP, in rev-vdW-DF2, optB88-vdW, BEEF-vdW, 5 runs (56 to 168 atoms): 2,277 to 7,788 s each on 32 vCPUs (AMD EPYC, Intel Xeon).", "single points in VASP, in rev-vdW-DF2, optB88-vdW, BEEF-vdW, 3 runs (24 to 40 atoms): 4,108 to 6,665 s each on 16 vCPUs (AMD EPYC).", "single points in VASP, in r²SCAN+rVV10, 6 runs (24 to 168 atoms): 4,873 to 17,567 s each on 32 vCPUs (AMD EPYC, Intel Xeon).", "single points in VASP, in rev-vdW-DF2, with spin, 3 runs (80 to 168 atoms): 1,079 to 3,640 s each on 32 vCPUs (AMD EPYC, Intel Xeon).", "search over packings with the learned potential PET-MAD-S and D3 (80 atoms): 221 s on 16 vCPUs (Intel Xeon)."]}